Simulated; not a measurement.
{"property": "segregation of a dopant, solute or vacancy to a planar fault", "host": "BN", "host_structure": "zinc-blende", "fault": "coherent twin boundary on (1 1 1)", "guest": "In on a site of B, neutral", "series": ["Guests on sites of B at the coherent twin boundary on (1 1 1) in zinc-blende BN"], "definition": "A segregation energy is that of the cell with the guest at a site, less that with it at the reference, 7.6 Å from the fault's middle. A negative one means that the fault binds the guest. The twin is a rotated one, which keeps the crystal's polarity. The record is for this charge alone, which needn't be the stable one.", "method": "r²SCAN, with plane waves and PAW, in a fixed periodic cell of 384 sites, in which the faults lie 17 Å apart and the guest 8.8 Å from its images. The learned potential PET-MAD, which knows no charge, relaxed 24 starts, with the guest or its neighbours pushed off each site. r²SCAN relaxed every atom, from each ideal site, shaken and without symmetry. The plane waves faded out smoothly about a cutoff of 510 eV, with Gaussian smearing of 0.01 eV, and energies are taken to zero width. The k-mesh was 3×3×1, shifted off Γ. The DFT code's search for lower electronic states ran on each final structure, and included magnetic ones. HSE06 and PBEsol repeated the main sites as single points on r²SCAN's structures, at 480 and 480 eV. The structures were scaled by 0.999 for PBEsol, which brings the pure host to that functional's own volume. There is no spin–orbit coupling, and no vibration or temperature. Neighbours are listed out to 1.91 Å, or to 1.22 times the nearest one's distance if that is more.", "known_errors": "No segregation energy has been checked against a measurement. Wider or longer cells moved ten guests' energies by 0.003 eV (3%) on average, and at most by 0.019. A search with about three times the starts, and harder shakes, changed one of 32 cases drawn at random by over 0.01 eV: an interstitial H, by 0.08. None of those guests had a lone pair.", "segregation_energy_on_the_site_nearest_the_fault's_middle_eV": {"r2SCAN": -0.237, "HSE06": -0.227, "PBEsol": -0.225}, "agreement": "The methods agree on the sign. They span 0.012, or 5% of their mean size.", "lowest_site_near_the_fault": {"height_ang": 1.31, "segregation_energy_eV": {"r2SCAN": -0.333, "HSE06": -0.316, "PBEsol": -0.292}}, "sites": [{"height_ang": -0.79, "segregation_energy_eV": {"r2SCAN": -0.237, "HSE06": -0.227, "PBEsol": -0.225}, "r2SCAN": {"without_the_guest": {"stacking": "hexagonal", "neighbours_ang": "3 N at 1.564, 1 N at 1.576", "bader_charge_e": 2.26}, "neighbours_ang": "1 N at 1.910, 3 N at 1.917", "move_off_the_site_ang": 0.03, "bader_charge_e": 1.68, "gap_on_a_mesh_that_misses_the_band_edges_eV": 5.3}}, {"height_ang": 1.31, "segregation_energy_eV": {"r2SCAN": -0.333, "HSE06": -0.316, "PBEsol": -0.292}, "r2SCAN": {"without_the_guest": {"stacking": "cubic", "neighbours_ang": "4 N at 1.564", "bader_charge_e": 2.27}, "neighbours_ang": "1 N at 1.916, 3 N at 1.926", "move_off_the_site_ang": 0.0, "bader_charge_e": 1.71, "gap_on_a_mesh_that_misses_the_band_edges_eV": 5.29}}, {"height_ang": -2.88, "segregation_energy_eV": {"r2SCAN": 0.044}, "r2SCAN": {"without_the_guest": {"stacking": "cubic", "neighbours_ang": "4 N at 1.563", "bader_charge_e": 2.26}, "neighbours_ang": "4 N at 1.912", "move_off_the_site_ang": 0.01, "bader_charge_e": 1.68, "gap_on_a_mesh_that_misses_the_band_edges_eV": 5.3}}, {"height_ang": 3.39, "segregation_energy_eV": {"r2SCAN": -0.004}, "r2SCAN": {"without_the_guest": {"stacking": "cubic", "neighbours_ang": "4 N at 1.563", "bader_charge_e": 2.26}, "neighbours_ang": "4 N at 1.913", "move_off_the_site_ang": 0.02, "bader_charge_e": 1.68, "gap_on_a_mesh_that_misses_the_band_edges_eV": 5.3}}, {"height_ang": -7.04, "segregation_energy_eV": {"r2SCAN": 0.0}, "r2SCAN": {"without_the_guest": {"stacking": "cubic", "neighbours_ang": "4 N at 1.563", "bader_charge_e": 2.26}, "neighbours_ang": "4 N at 1.913", "move_off_the_site_ang": 0.02, "bader_charge_e": 1.68, "gap_on_a_mesh_that_misses_the_band_edges_eV": 5.33}}, {"height_ang": 7.56, "role": "the reference", "stands_at_eV": 0.0, "r2SCAN": {"without_the_guest": {"stacking": "cubic", "neighbours_ang": "4 N at 1.563", "bader_charge_e": 2.26}, "neighbours_ang": "4 N at 1.913", "move_off_the_site_ang": 0.02, "bader_charge_e": 1.68, "gap_on_a_mesh_that_misses_the_band_edges_eV": 5.33}}], "change_in_the_fault's_energy_for_each_percent_of_those_sites_mJ_per_m2": {"about": "It's an estimate for dilute guests spread at random, with no segregation. One part sums the energies on the 4 atomic planes of B nearest the fault, and is uncertain by about 0.6, from the reference alone. The other is from the fault's own stress, as each per cent changes the lattice by +0.449%, taken as alike along all axes.", "r2SCAN": -8.7, "its_parts": {"from_the_sites": -15.1, "from_the_lattice": 6.3}}, "relaxation_volume_at_the_reference_from_the_cell's_pressure_r2SCAN_ang3": 15.9, "clean_fault_r2SCAN": {"energy_mJ_per_m2": 93.8, "expansion_along_the_normal_ang": 0.019, "volume_for_each_site_ang3": 5.89}, "perfect_crystal_r2SCAN": {"space_group": "F-43m (216)", "unstrained_cell_to_which_the_indices_refer": {"a_ang": 3.61, "b_ang": 3.61, "c_ang": 3.61, "alpha": 90.0, "beta": 90.0, "gamma": 90.0}, "bulk_modulus_at_fixed_shape_and_sites_GPa": 391, "unstrained_gap_eV": 5.0}, "structures_r2SCAN": {"about": "The atoms are those nearest the guest, in Å from it, with z along the fault's normal.", "cell_ang": [[7.657, -4.421, 0.0], [0.0, 8.842, 0.0], [0.0, 0.0, 33.382]], "at_a_height_of_-0.79_ang": ["In 0.000 0.000 0.000", "N 0.000 0.000 1.910", "N -1.551 0.895 -0.685", "N 0.000 -1.791 -0.685", "N 1.551 0.895 -0.685", "B 1.348 2.254 -0.061", "B 2.627 0.040 -0.061", "B -1.278 -2.295 -0.061", "B 1.278 -2.295 -0.061", "B -2.627 0.040 -0.061", "B -1.348 2.254 -0.061", "B -1.295 0.748 2.173", "B 0.000 -1.496 2.173", "B 1.295 0.748 2.173", "B -1.339 0.773 -2.181", "B 0.000 -1.546 -2.181", "B 1.339 0.773 -2.181"], "at_the_reference": ["In 0.000 0.000 0.000", "N 0.000 0.000 1.911", "N 1.553 0.897 -0.668", "N 0.000 -1.793 -0.668", "N -1.553 0.897 -0.668", "B 1.344 2.258 -0.045", "B 2.627 0.035 -0.045", "B -1.283 -2.292 -0.045", "B 1.283 -2.292 -0.045", "B -2.627 0.035 -0.045", "B -1.344 2.258 -0.045", "B -1.292 -0.746 2.169", "B 1.292 -0.746 2.169", "B 0.000 1.492 2.169", "B 1.340 0.774 -2.165", "B 0.000 -1.547 -2.165", "B -1.340 0.774 -2.165"]}, "run_times": ["r²SCAN relaxation of the perfect crystal, in the DFT code (2 atoms): 6 s on 8 vCPUs (AMD EPYC).", "r²SCAN relaxation of a fault, with single points of it and of the perfect crystal, in the DFT code (32 atoms): 139 s on 16 vCPUs (Intel Xeon).", "a search of a guest's sites and forms on the learned potential PET-MAD (384 atoms): 668 s on 16 vCPUs (AMD EPYC).", "r²SCAN runs of the wide cell without a guest, in the DFT code, 2 runs (384 atoms): 20 to 224 s each on 16 vCPUs (AMD EPYC).", "r²SCAN relaxation and single point of a guest at one site, in the DFT code, 6 runs (384 atoms): 611 to 1,915 s each on 16 vCPUs (AMD EPYC, Intel Xeon, Intel Xeon 6975P-C).", "HSE06 single points on r²SCAN's structures, in the DFT code (384 atoms): 115 s on one H100.", "PBEsol search for the perfect crystal's volume, in the DFT code (2 atoms): 4 s on 8 vCPUs (AMD EPYC).", "PBEsol single points on r²SCAN's structures, in the DFT code, 3 runs (384 atoms): 272 to 463 s each on 16 vCPUs (AMD EPYC, AMD EPYC 9755, Intel Xeon)."]}